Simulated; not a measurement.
{"formula": "Ra3Y4O9", "space_group": "R32", "property": "orbital make-up of the electronic states", "method": {"name": "r²SCAN, with Löwdin's projections of the states", "program": "our DFT code", "known_error": "In our tests on 61 crystals, our DFT code and VASP agreed within 0.05 eV on a centre and 1 point on a share nine times in ten, but another choice of orbitals often changes a share by 10 to 60% of itself, and typically moves a centre by 0.1 eV, or by 0.3 for an early metal's d and 0.7 for a metal's p."}, "notes": ["Our DFT code projects the states on free atoms' orbitals, made orthogonal by Löwdin's method, and our own script averages over energy, so counts and shares are approximate.", "A shell's centre is the mean energy of the middle 80% of its filled states, over all its element's atoms, and its marks are the means around their 10% and 90% points. Its count includes its share of the bonds, so a formally empty shell has one too.", "What a shell has below the lowest energy that is counted, as in the 2s bands of N, O and F, is left out, so its count can be short.", "Energies are from the valence-band top, and states are counted down to −12 eV. A shell may have gaps between its marks, so its centre is a mean and needn't be a level. Weight in a distant band can pull a mark far out, and the centre too.", "The shares of the highest filled and the lowest empty state are means over any states that are degenerate with them. Those within 0.3 eV can differ, since a flatter band nearby can outweigh that state.", "The empty d shell of Ra is projected on for the shares, and not for the counts.", "The d shells of Ra and Y are wide enough to take in part of the neighbours' states, so their weight in the filled states can be too high.", "The values leave out spin–orbit coupling.", "The remaining notes are on the crystal's structure and ground state.", "Nearly all the compounds of Ra from which the hull is built are copies of like elements' compounds, so a missing competing phase is likelier than usual.", "The gap in r²SCAN is typically 20 to 30% too narrow, by our tests."], "caution": "Some of these results are doubtful; see the notes after them.", "values": {"filled_shells": {"Y 4d": {"electrons_per_atom": 1.3, "centre_eV": -1.77, "lower_mark_eV": -3.8, "upper_mark_eV": -0.8}, "O 2p": {"electrons_per_atom": 5.1, "centre_eV": -1.15, "lower_mark_eV": -2.2, "upper_mark_eV": -0.2}}, "shares_within_0.3_eV_of_the_valence_band_top_percent": {"O 2p": 94, "Y 4d": 2, "Ra 6d": 1, "the rest": 3}, "shares_within_0.3_eV_of_the_conduction_band_bottom_percent": {"Ra 6d": 18, "Y 4d": 11, "O 2p": 8, "the rest": 63}, "shares_of_the_highest_filled_state_percent": {"O 2p": 96, "Y 4d": 1, "the rest": 3}, "shares_of_the_lowest_empty_state_percent": {"Ra 6d": 13, "Y 4d": 10, "O 2p": 4, "the rest": 72}}, "structure": {"cell": {"a": 6.162, "c": 25.576}, "sites": [["Ra", "3a", 0, 0, 0], ["Ra", "6c", 0, 0, 0.4188], ["Y", "6c", 0, 0, 0.1571], ["Y", "6c", 0, 0, 0.2817], ["O", "9d", 0.5406, 0, 0], ["O", "18f", 0.0128, 0.4714, 0.4437]], "relaxed_in": "r²SCAN", "starting_structure": "a guess, made by putting other elements into another crystal's structure, with its cell estimated from like compounds, by learned potentials and a fit to DFT's volumes"}, "ground_state": {"method": "r²SCAN", "program": "our DFT code", "energy_above_hull_meV_per_atom": 0, "magnetic_order": "none"}, "notes_on_the_results": {"notes": ["The rest of the states lies in shells that aren't named, such as most elements' outer s, or in no orbital, as between the atoms. At the conduction-band bottom it is so large that the named shells are a poor description. Most metals' empty p shells aren't projected on, so their neighbours' counts and shares take in part of that weight."]}, "run_times": {"this_property": ["Our DFT code, r²SCAN single point with density of states, 2 runs (16 atoms, 5×5×5 k-mesh, 11×11×11 k-mesh for the density of states): 37 to 81 s each on 16 vCPUs.", "Of these, the runs added for the analysis of the shells (methods run: r²SCAN) used 22 vCPU-minutes.", "Of these, the runs added for the analysis of the band edges (methods run: r²SCAN) used 9.9 vCPU-minutes.", "A calculation may also rest on runs that weren't added for it."]}}